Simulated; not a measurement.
{"series": "The wires of Pd2Si (Fe2P type) along [0001]", "what_changes": "the diameter, and with it the cross-section's shape and any surplus element", "about": "These values are gathered from the members' own records, and the series may have further members that aren't given here. A pair of members is compared in the methods that have both. The methods disagree on it if two put it in opposite orders, each by more than any stated margin, and it's otherwise too close to tell if one is within that margin. Signs are counted likewise. A percentage is null where the mean size is within the margin. Agreement between methods doesn't show that they're right.", "quantities": [{"quantity": "the ballistic conductance per area along [0001], in 1/(fΩ m²)", "methods_and_checks": ["Plane-wave DFT in VASP, for perfect, free-standing cuts through the crystal, relaxed in r²SCAN in their shortest repeat, and scaled to each other method's lattice. PBEsol+SOC has spin–orbit coupling. Sizes are nominal. The ballistic conductance counts the open channels at 300 K, and isn't a resistivity. It hasn't been checked against measurements."], "members": [{"member": "0.45 nm, of Pd2Si2", "note": "An atom moved by 0.6 Å from the ideal cut, so this has partly rebuilt itself, and may no longer have the named faces or the crystal's packing. In r²SCAN, PBEsol, RPBE and PBEsol+SOC it has a gap, so only thermal carriers conduct, and their number is very unsure, as these functionals usually underestimate gaps. The work function is then counted from within that gap. In r²SCAN two starts ended in different states of the spins. ", "r²SCAN": 0.0002, "PBEsol": 0.0006, "RPBE": 0.0004, "PBEsol+SOC": 0.0006}, {"member": "0.56 nm, of Pd4Si2", "note": "An atom moved by 0.8 Å from the ideal cut, so this has partly rebuilt itself, and may no longer have the named faces or the crystal's packing. In r²SCAN the chemical potential is over 0.05 eV from the self-consistent run's Fermi level, so that run's k-points or smearing may be too coarse, and the work function may be as far off.", "r²SCAN": 1.35, "PBEsol": 1.46, "RPBE": 1.34, "PBEsol+SOC": 1.46}, {"member": "0.79 nm, of Pd8Si4", "note": "In r²SCAN, PBEsol, RPBE and PBEsol+SOC the conductance changes by over half within 0.1 eV of the chemical potential, so a small error in the levels would move it much.", "r²SCAN": 0.452, "PBEsol": 0.468, "RPBE": 0.418, "PBEsol+SOC": 0.463}, {"member": "0.96 nm, of Pd12Si6", "r²SCAN": 0.686, "PBEsol": 0.722, "RPBE": 0.676, "PBEsol+SOC": 0.713}, {"member": "1.24 nm, of Pd20Si10", "r²SCAN": 0.314, "PBEsol": 0.295, "RPBE": 0.315, "PBEsol+SOC": 0.293}], "agreement": {"margin": 0.01, "all methods": {"on_each_member's_sign": {"agree": 4, "disagree": 0, "too_close_to_tell": 1}, "on_each_pair's_order": {"agree": 10, "disagree": 0}}, "PBEsol against r²SCAN": {"on_each_member's_sign": {"agree": 4, "disagree": 0, "too_close_to_tell": 1}, "on_each_pair's_order": {"agree": 10, "disagree": 0}, "mean_difference": 0.0287, "mean_absolute_difference_as_percent_of_the_mean_size": 6.5, "mean_absolute_difference_in_changes_between_members_as_percent_of_their_mean_size": 9.6}, "RPBE against r²SCAN": {"on_each_member's_sign": {"agree": 4, "disagree": 0, "too_close_to_tell": 1}, "on_each_pair's_order": {"agree": 10, "disagree": 0}, "mean_difference": -0.0106, "mean_absolute_difference_as_percent_of_the_mean_size": 2.0, "mean_absolute_difference_in_changes_between_members_as_percent_of_their_mean_size": 2.6}, "PBEsol+SOC against r²SCAN": {"on_each_member's_sign": {"agree": 4, "disagree": 0, "too_close_to_tell": 1}, "on_each_pair's_order": {"agree": 10, "disagree": 0}, "mean_difference": 0.0255, "mean_absolute_difference_as_percent_of_the_mean_size": 6.0, "mean_absolute_difference_in_changes_between_members_as_percent_of_their_mean_size": 9.4}}}, {"quantity": "the excess energy over the bulk and any surplus element, for the nominal surface, in J/m²", "methods_and_checks": ["Plane-wave DFT in VASP, for perfect, free-standing cuts through the crystal, relaxed in r²SCAN in their shortest repeat, and scaled to each other method's lattice. PBEsol+SOC has spin–orbit coupling. Sizes are nominal. The ballistic conductance counts the open channels at 300 K, and isn't a resistivity. It hasn't been checked against measurements."], "members": [{"member": "0.45 nm, of Pd2Si2", "note": "An atom moved by 0.6 Å from the ideal cut, so this has partly rebuilt itself, and may no longer have the named faces or the crystal's packing. In r²SCAN, PBEsol, RPBE and PBEsol+SOC it has a gap, so only thermal carriers conduct, and their number is very unsure, as these functionals usually underestimate gaps. The work function is then counted from within that gap. In r²SCAN two starts ended in different states of the spins. ", "r²SCAN": 1.8, "PBEsol": 1.92, "RPBE": 1.35}, {"member": "0.56 nm, of Pd4Si2", "note": "An atom moved by 0.8 Å from the ideal cut, so this has partly rebuilt itself, and may no longer have the named faces or the crystal's packing. In r²SCAN the chemical potential is over 0.05 eV from the self-consistent run's Fermi level, so that run's k-points or smearing may be too coarse, and the work function may be as far off.", "r²SCAN": 1.71, "PBEsol": 1.88, "RPBE": 1.26}, {"member": "0.79 nm, of Pd8Si4", "note": "In r²SCAN, PBEsol, RPBE and PBEsol+SOC the conductance changes by over half within 0.1 eV of the chemical potential, so a small error in the levels would move it much.", "r²SCAN": 1.93, "PBEsol": 2.12, "RPBE": 1.48}, {"member": "0.96 nm, of Pd12Si6", "r²SCAN": 1.81, "PBEsol": 1.99, "RPBE": 1.39}, {"member": "1.24 nm, of Pd20Si10", "r²SCAN": 1.78, "PBEsol": 1.97, "RPBE": 1.36}], "agreement": {"margin": 0.03, "all methods": {"on_each_member's_sign": {"agree": 5, "disagree": 0}, "on_each_pair's_order": {"agree": 7, "disagree": 0, "too_close_to_tell": 3}}, "PBEsol against r²SCAN": {"on_each_member's_sign": {"agree": 5, "disagree": 0}, "on_each_pair's_order": {"agree": 7, "disagree": 0, "too_close_to_tell": 3}, "mean_difference": 0.17, "mean_absolute_difference_as_percent_of_the_mean_size": 9.4, "mean_absolute_difference_in_changes_between_members_as_percent_of_their_mean_size": 34.0}, "RPBE against r²SCAN": {"on_each_member's_sign": {"agree": 5, "disagree": 0}, "on_each_pair's_order": {"agree": 7, "disagree": 0, "too_close_to_tell": 3}, "mean_difference": -0.438, "mean_absolute_difference_as_percent_of_the_mean_size": 24.3, "mean_absolute_difference_in_changes_between_members_as_percent_of_their_mean_size": 19.1}}}]}